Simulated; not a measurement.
{"title": "Ordered monolayers of R–SH (R = octyl) on bare rutile TiO₂(110)", "method": "Plane-wave PAW DFT in VASP 6.6.1, at 0 K with no vibrations. rev-vdW-DF2 relaxed the structures, and r²SCAN+rVV10, optB88-vdW and BEEF-vdW are single points on those. The three vdW-DFs use VASP's recommended PAW datasets at 500 eV, and r²SCAN+rVV10 harder ones at 600 eV. The single points have real-space projectors, a dipole correction and on a metal a finer mesh of k-points than the relaxations. Smearing is Gaussian, of 0.15 eV on a metal and otherwise 0.03, and energies are extrapolated to none. At each density, rigid molecules with extended chains were packed from random starts, the learned potential PET-MAD-S with D3 relaxed and varied the best of those, and DFT relaxed the lowest few. The free molecule is the lowest of up to four conformers, with its chain extended. A second search on the potential began from the lowest arrangements of the heads and their protons that it had found with ethyl tails.", "known_errors": "This kind of calculation missed our marks against measured monolayers, each of which was compared at its measured density, or else at the one with the lowest energy per molecule. For 33 layers the change of work function was off by 0.5 to 0.6 eV (69 to 87%, by the functional), mostly too negative, which is about as poor as guessing one value. Only 8 of those were measured from a clean face, and there rev-vdW-DF2 was off by 0.4 eV (56%). The tilts of 22 were off by 23° (109%), mostly too large. The thicknesses of 13 were off by 18%, and the densities of 18 by 19%, both mostly too small. The energies are unchecked. A second, harder search of 55 random layers found a packing over 0.1 eV lower for 3 of them, by up to 0.3 eV (16%). It moved their changes of work function, which depend strongly on the packing, by about 0.14 eV (12%) on average, and by up to 1.6 eV. Finer k-points moved 16 layers' energies by at most 0.02 eV (0.3% on average). The layer is a perfect crystal with at most three molecules in its cell, on a flat face. So small a cell can space the heads unevenly, which overstates a layer's crowding. A real layer has disordered chains, domains and pinholes, and may rebuild the face, as thiolates do on Cu, Ag and Au by binding adatoms. The search started from the stated form of the head, with acidic protons free to move, so another form may be lower. No barrier to forming the layer, or to its falling apart, was calculated. The energies leave out the entropy that a gas loses on binding, and any solvent, so they don't by themselves say which density forms. ", "face": {"name": "bare rutile TiO₂(110)", "made": "The slab was cut from the bulk crystal, with 3 trilayers, of which the lowest is held. Its back has split water, which stands in for the crystal below. It keeps the lattice constants of r²SCAN+rVV10, and was relaxed again in each layer's own cell.", "caveat": "Binding on this face swings with the number of layers. On the bare slab, split water is bound about 0.1 eV (8%) more strongly than the mean for six and seven layers, and NH₃ within 2% of it. The slab's highest filled level lies in its lower half, about 0.3 eV inside the upper half's gap."}, "molecule": {"formula": "C₈H₁₈S", "smiles": "SCCCCCCCC", "R": "octyl"}, "equation": "R–SH → RS* + H*", "notation": "* marks what is on the face, and a negative energy is downhill from the clean face and the gas. The H* is on one of the face's anions. A tilt is from the face's normal, and the thickness runs from the clean face's highest atom to each molecule's highest, both other than H, and is averaged over the cell's molecules. The change of work function is that of the vacuum level over the face, against that under the slab. It leaves out band bending.", "layers": [{"molecules_per_nm²": 5.23, "area_per_molecule_Å²": 19.1, "molecules_in_the_cell": 2, "k_points": "3×3", "energy_of_the_equation_per_molecule_eV": {"rev-vdW-DF2": -1.21, "r²SCAN+rVV10": -1.27, "optB88-vdW": -1.55, "BEEF-vdW": -0.77}, "energy_per_area_in_rev-vdW-DF2_eV_per_nm²": -6.3, "change_of_work_function_eV": {"rev-vdW-DF2": -1.62, "r²SCAN+rVV10": -1.6, "optB88-vdW": -1.63, "BEEF-vdW": -1.55}, "tilt_of_each_tail_degrees": [28, 25], "thickness_Å": 11.0, "gauche_bonds_within_the_cell's_tails": 0, "each_molecule's_bonds_to_the_face_Å": ["S–Ti 2.39", "none"], "packings_relaxed_with_the_potential": 457, "DFT's_other_packings_above_it_eV_per_molecule": [0.01, 0.1], "notes_on_the_results": {"doubts": ["Not every molecule has a bond to the face, going by distances.", "Protons moved as it relaxed. In each cell the molecules have given 1 to the face, where by the equation they give 2. The values are of the relaxed structure."]}}, {"molecules_per_nm²": 3.49, "area_per_molecule_Å²": 28.7, "molecules_in_the_cell": 2, "k_points": "2×3", "energy_of_the_equation_per_molecule_eV": {"rev-vdW-DF2": -1.41, "r²SCAN+rVV10": -1.54, "optB88-vdW": -1.77, "BEEF-vdW": -0.84}, "energy_per_area_in_rev-vdW-DF2_eV_per_nm²": -4.9, "change_of_work_function_eV": {"rev-vdW-DF2": -1.18, "r²SCAN+rVV10": -1.16, "optB88-vdW": -1.18, "BEEF-vdW": -1.13}, "tilt_of_each_tail_degrees": [56, 55], "thickness_Å": 7.2, "gauche_bonds_within_the_cell's_tails": 0, "each_molecule's_bonds_to_the_face_Å": ["S–Ti 2.79", "S–Ti 2.39"], "packings_relaxed_with_the_potential": 447, "DFT's_other_packings_above_it_eV_per_molecule": [0.0, 0.04, 0.22], "notes_on_the_results": {"doubts": ["Protons moved as it relaxed. In each cell the molecules have given 1 to the face, where by the equation they give 2. The values are of the relaxed structure."]}}, {"molecules_per_nm²": 2.61, "area_per_molecule_Å²": 38.3, "molecules_in_the_cell": 1, "k_points": "3×3", "energy_of_the_equation_per_molecule_eV": {"rev-vdW-DF2": -1.43, "r²SCAN+rVV10": -1.57, "optB88-vdW": -1.76, "BEEF-vdW": -0.86}, "energy_per_area_in_rev-vdW-DF2_eV_per_nm²": -3.7, "change_of_work_function_eV": {"rev-vdW-DF2": -0.74, "r²SCAN+rVV10": -0.69, "optB88-vdW": -0.74, "BEEF-vdW": -0.67}, "tilt_of_each_tail_degrees": [65], "thickness_Å": 5.5, "gauche_bonds_within_the_cell's_tails": 0, "each_molecule's_bonds_to_the_face_Å": ["S–Ti 2.41"], "packings_relaxed_with_the_potential": 208, "DFT's_other_packings_above_it_eV_per_molecule": [0.02, 0.1]}], "between_the_densities": {"molecules_per_nm²_with_the_lowest_energy_per_molecule": {"rev-vdW-DF2": 2.61, "r²SCAN+rVV10": 2.61, "optB88-vdW": 3.49, "BEEF-vdW": 2.61}, "one_density_is_within_0.05_eV_of_the_lowest_in_every_method": true, "energy_of_each_added_molecule_eV": {"from 2.61 to 3.49 per nm²": {"rev-vdW-DF2": -1.3, "r²SCAN+rVV10": -1.5, "optB88-vdW": -1.8, "BEEF-vdW": -0.8}, "from 3.49 to 5.23 per nm²": {"rev-vdW-DF2": -0.8, "r²SCAN+rVV10": -0.7, "optB88-vdW": -1.1, "BEEF-vdW": -0.6}}, "note": "An added molecule's energy is a small difference between two layers, which magnifies their errors several times."}, "structure_of_one_layer": {"molecules_per_nm²": 3.49, "cell_Å": [[-8.591, 1.743, 0.0], [1.449, -6.973, 0.0], [0.0, 0.0, 42.0]], "atoms_Å": ["O -8.49 1.58 1.39 held", "H -6.45 -4.73 1.00 held", "O -4.30 0.87 2.00 held", "H -3.32 -5.46 1.43 held", "Ti -4.76 -3.49 3.27 held", "Ti -1.66 -5.23 3.27 held", "O -1.94 0.15 3.27 held", "O -2.82 -3.64 3.27 held", "O -4.30 0.87 4.54 held", "O -8.58 1.70 5.32", "Ti -4.27 0.85 6.61", "Ti -3.53 -2.61 6.41", "O -2.39 -4.22 6.58", "O -0.88 -6.27 6.55", "O -8.57 1.75 7.89", "O -4.24 0.79 8.55", "Ti -8.54 1.71 10.05", "Ti -1.63 -5.28 10.00", "O -1.91 0.07 9.99", "O -2.83 -3.69 9.86", "O -4.30 0.86 11.10", "O -4.66 -3.65 1.39 held", "H -4.07 -2.98 1.00 held", "O -0.47 -4.36 2.00 held", "H -0.94 -3.72 1.43 held", "Ti -2.38 -1.74 3.27 held", "Ti 0.72 -3.49 3.27 held", "O -6.70 -3.33 3.27 held", "O -0.44 -1.90 3.27 held", "O -0.47 -4.36 4.54 held", "O -4.73 -3.52 5.29", "Ti -0.44 -4.37 6.61", "Ti -1.13 -0.86 6.66", "O -0.01 -2.48 6.60", "O -7.10 -2.79 6.52", "O -4.76 -3.46 7.82", "O -0.40 -4.40 8.56", "Ti -4.73 -3.52 9.59", "Ti -7.89 -1.85 9.92", "O -6.62 -3.37 10.03", "O -0.41 -1.92 9.96", "O -0.45 -4.38 11.11", "O -2.28 -1.90 1.39 held", "H -1.69 -1.24 1.00 held", "O -6.68 -0.87 2.00 held", "H -7.15 -0.23 1.43 held", "Ti 0.00 0.00 3.27 held", "Ti -5.49 0.00 3.27 held", "O -4.32 -1.59 3.27 held", "O -5.20 -5.38 3.27 held", "O -6.68 -0.87 4.54 held", "O -2.33 -1.75 5.31", "Ti -6.65 -0.91 6.68", "Ti -5.97 -4.42 6.52", "O -6.21 1.01 6.59", "O -4.71 -1.05 6.52", "O -2.38 -1.76 7.89", "O -6.62 -0.95 8.56", "Ti -2.35 -1.78 9.76", "Ti -5.38 0.00 9.90", "O -4.28 -1.67 10.02", "O -5.14 -5.39 9.86", "O -6.67 -0.85 11.20", "S -2.26 -2.32 12.50", "C -3.60 -1.39 13.36", "C -3.08 -0.08 13.93", "C -4.18 0.66 14.67", "C -3.70 1.94 15.35", "C -4.77 2.61 16.20", "C -4.34 3.93 16.84", "C -5.43 4.58 17.69", "C -5.03 5.94 18.27", "H -3.95 -2.05 14.16", "H -4.42 -1.22 12.64", "H -2.68 0.55 13.11", "H -2.24 -0.29 14.61", "H -4.62 -0.01 15.43", "H -5.00 0.90 13.96", "H -3.32 2.64 14.59", "H -2.82 1.70 15.99", "H -5.67 2.79 15.57", "H -5.10 1.91 16.99", "H -3.45 3.75 17.47", "H -4.02 4.63 16.06", "H -5.71 3.90 18.51", "H -6.35 4.70 17.08", "H -4.76 6.64 17.47", "H -5.85 6.39 18.85", "H -4.16 5.84 18.93", "S -6.94 -5.43 12.43", "C -6.27 -3.87 13.15", "C -7.34 -3.18 14.00", "C -6.86 -1.88 14.64", "C -7.94 -1.19 15.48", "C -7.48 0.12 16.11", "C -8.55 0.82 16.96", "C -8.07 2.15 17.54", "C -9.12 2.88 18.39", "H -5.95 -3.20 12.34", "H -5.39 -4.15 13.76", "H -7.68 -3.88 14.79", "H -8.21 -2.97 13.36", "H -6.52 -1.18 13.85", "H -5.98 -2.07 15.28", "H -8.29 -1.88 16.27", "H -8.82 -0.99 14.84", "H -6.59 -0.06 16.74", "H -7.15 0.81 15.31", "H -9.45 0.99 16.34", "H -8.87 0.15 17.78", "H -7.75 2.81 16.71", "H -7.17 1.97 18.15", "H -9.41 2.28 19.26", "H -8.73 3.84 18.76", "H -10.03 3.08 17.81", "H -7.09 -0.19 11.81", "H -2.95 -3.48 12.37"]}, "run_times": ["rev-vdW-DF2 relaxation of a molecule in VASP, with the learned potential PET-MAD-S choosing the steps, 2 runs (27 atoms): 268 to 273 s each on 32 vCPUs (AMD EPYC).", "single points of a molecule in VASP, in rev-vdW-DF2, optB88-vdW, BEEF-vdW (27 atoms): 271 s on 32 vCPUs (AMD EPYC).", "single points of a molecule in VASP, in r²SCAN+rVV10 (27 atoms): 659 s on 32 vCPUs (AMD EPYC).", "search over packings with the learned potential PET-MAD-S and D3, 12 runs (60 to 117 atoms): 437 to 1,391 s each on 32 vCPUs (AMD EPYC, Intel Xeon).", "rev-vdW-DF2 relaxation in VASP, with the learned potential PET-MAD-S choosing the steps, 13 runs (63 to 117 atoms): 487 to 1,709 s each on 32 vCPUs (AMD EPYC, Intel Xeon).", "rev-vdW-DF2 relaxation in VASP, with the learned potential PET-MAD-S choosing the steps, 4 runs (42 atoms): 548 to 1,284 s each on 16 vCPUs (AMD EPYC).", "single points in VASP, in rev-vdW-DF2, optB88-vdW, BEEF-vdW, 4 runs (63 to 117 atoms): 572 to 843 s each on 32 vCPUs (AMD EPYC, Intel Xeon).", "single points in VASP, in r²SCAN+rVV10, 6 runs (42 to 117 atoms): 757 to 2,686 s each on 32 vCPUs (AMD EPYC).", "single points in VASP, in rev-vdW-DF2, with spin, 3 runs (69 to 117 atoms): 317 to 930 s each on 32 vCPUs (AMD EPYC, Intel Xeon).", "single points in VASP, in rev-vdW-DF2, optB88-vdW, BEEF-vdW, 2 runs (42 atoms): 623 to 627 s each on 16 vCPUs (AMD EPYC).", "search over packings with the learned potential PET-MAD-S and D3, 6 runs (51 to 69 atoms): 196 to 419 s each on 16 vCPUs (AMD EPYC, Intel Xeon)."]}